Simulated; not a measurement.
{"formula": "Ta4Pd3S16", "space_group": "C2/m", "property": "plasma frequency and Fermi velocity", "method": {"name": "r²SCAN+rVV10", "program": "The DFT code and BoltzTraP2 26.3.1", "known_error": "In our tests on 28 metals, its plasma frequencies missed the measured ones by 13% in the median and were mostly too high, most of all in the magnets Fe and FeSn, at 1.7 and 2.6 times the measured."}, "notes": ["BoltzTraP2 interpolated the bands from 7229 irreducible k-points. The sums over the Fermi surface are at 300 K, without spin–orbit coupling. The plasma frequency is Drude's, unscreened. All electrons are taken to have one mean free path λ, which isn't calculated. Correlations that make electrons heavier are left out."], "caution": "Some of these results are doubtful; see the notes after them.", "structure": {"cell": {"a": 19.388, "b": 3.41, "c": 15.664, "beta": 120.19}, "sites": [["Pd", "2a", 0, 0, 0], ["Pd", "4i", 0.1638, 0, 0.7064], ["Ta", "4i", 0.2814, 0, 0.4139], ["Ta", "4i", 0.4193, 0, 0.1466], ["S", "4i", 0.0149, 0, 0.2628], ["S", "4i", 0.1176, 0, 0.9877], ["S", "4i", 0.1137, 0, 0.5292], ["S", "4i", 0.1838, 0, 0.8699], ["S", "4i", 0.2299, 0, 0.2453], ["S", "4i", 0.3146, 0, 0.5995], ["S", "4i", 0.4302, 0, 0.3144], ["S", "4i", 0.4584, 0, 0.8778]], "relaxed_in": "r²SCAN+rVV10", "starting_structure": "a guess, made by putting other elements into another crystal's structure, and relaxing or resizing it with learned potentials"}, "values": {"plasma_frequency_eV": 0.82, "rms_fermi_velocity_1e5_m_per_s": 2.2, "resistivity_times_mean_free_path_1e-16_ohm_m2": 185, "lowest_plasma_frequency_eV": 0.29, "highest_plasma_frequency_eV": 1.23, "resistivity_times_mean_free_path_along_best_axis_1e-16_ohm_m2": 94.1, "resistivity_times_mean_free_path_along_worst_axis_1e-16_ohm_m2": 877}, "ground_state": {"method": "r²SCAN+rVV10", "program": "dft", "energy_above_hull_meV_per_atom": 60, "magnetic_order": "none"}, "notes_on_the_results": {"notes": ["The plasma frequency is 1.23 eV along b, 0.63 at 20° from c and 0.29 at 20° from the normal to the bc plane, with a root mean square of 0.82. On their own k-mesh, these sums have 0.10 states per eV and atom at the Fermi level.", "The resistivity times λ is 94.1 × 10⁻¹⁶ Ω m² along b, 223 at 19° from c and 877 at 19° from the normal to the bc plane, with a harmonic mean of 185.", "In this method it has few carriers, whose number rests on a slight overlap of the bands, so these figures are only rough.", "The remaining notes are on the crystal's structure and ground state.", "The ground state's bands, in r²SCAN+rVV10, touch or overlap only slightly, and that functional can close a real gap."]}, "run_times": {"this_property": ["r²SCAN+rVV10 single point with band energies, 22 runs (23 atoms, 135 k-points): from 20 s (bands at 64 k-points) to 1.8 min (bands at 834 k-points) on 16 vCPUs (AMD EPYC), summing to 22 min.", "BoltzTraP2, band interpolation and Boltzmann transport, 5 runs (23 atoms, 5 bands): from 2 s (64 irreducible k-points) to 23 s (2,503 irreducible k-points) on 4 vCPUs (AMD EPYC), summing to 35 s.", "BoltzTraP2, band interpolation and Boltzmann transport (23 atoms, 5 bands, 7,229 irreducible k-points): 2.0 min on 32 vCPUs (Intel Xeon).", "Together these used 7.1 vCPU-hours."]}}